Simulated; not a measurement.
{"series": "The size of Pt on a site of Ga in crystals with a gap, at the charge +1", "what_changes": "the host", "about": "These values are gathered from the members' own records, and the series may have further members that aren't given here. A pair of members is compared in the methods that have both. The methods disagree on it if two put it in opposite orders, each by more than any stated margin, and it's otherwise too close to tell if one is within that margin. Signs are counted likewise. A percentage is null where the mean size is within the margin. Agreement between methods doesn't show that they're right.", "quantities": [{"quantity": "the relaxation volume with the Fermi level tied to the conduction band's edge, in Å³", "methods_and_checks": ["Plane-wave PAW DFT, from supercells' stresses, with each method on its own lattice. Against measurements, and as a share of their mean size, HSE06 missed the volumes of 12 dopants in Si, Ge, GaAs and diamond by 20% on average, the pressure shifts of 16 levels in Si, Ge, GaAs and InP by 19%, and the traceless dipoles of 6 defects in Si and diamond by 26%, with every clear sign right. Most of those levels' shifts are largely the band's own. No other host was checked, and so no oxide or nitride."], "members": [{"member": "In0.5Ga0.5As ordered in (001) planes", "HSE06": 14.5, "DD-r²SCAN": 14.4, "r²SCAN": 14.1}, {"member": "crystalline InGaZnO4 with Ga and Zn ordered", "HSE06": 11.0, "DD-r²SCAN": 10.8, "r²SCAN": 10.6}, {"member": "wurtzite GaN", "HSE06": 11.5, "DD-r²SCAN": 11.5, "r²SCAN": 11.6}, {"member": "zinc-blende GaAs", "HSE06": 17.8, "DD-r²SCAN": 17.7, "r²SCAN": 17.5}, {"member": "zinc-blende GaP", "HSE06": -5.1, "DD-r²SCAN": -4.5, "r²SCAN": -4.6}, {"member": "β-Ga2O3", "HSE06": 10.0, "DD-r²SCAN": 9.9, "r²SCAN": 10.2}], "agreement": {"margin": 0.7, "all methods": {"on_each_member's_sign": {"agree": 6, "disagree": 0}, "on_each_pair's_order": {"agree": 13, "disagree": 0, "too_close_to_tell": 2}}, "DD-r²SCAN against HSE06": {"on_each_member's_sign": {"agree": 6, "disagree": 0}, "on_each_pair's_order": {"agree": 14, "disagree": 0, "too_close_to_tell": 1}, "mean_difference": 0.0167, "mean_absolute_difference_as_percent_of_the_mean_size": 1.6, "mean_absolute_difference_in_changes_between_members_as_percent_of_their_mean_size": 3.3}, "r²SCAN against HSE06": {"on_each_member's_sign": {"agree": 6, "disagree": 0}, "on_each_pair's_order": {"agree": 13, "disagree": 0, "too_close_to_tell": 2}, "mean_difference": -0.05, "mean_absolute_difference_as_percent_of_the_mean_size": 2.7, "mean_absolute_difference_in_changes_between_members_as_percent_of_their_mean_size": 5.2}}}]}